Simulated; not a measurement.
{"formula": "Rb2PoCl4", "space_group": "I4/mmm", "property": "effective masses", "method": {"name": "r²SCAN+rVV10 without spin–orbit coupling or phonons, as the bare bands' conductivity masses, averaged over each edge's carriers at 300 K", "program": "The DFT code and BoltzTraP2 26.3.1", "known_error": "In our tests against HSE06 with spin–orbit coupling, r²SCAN's mean masses were 8% off for the electrons of 12 semiconductors and 13% off for the holes of nine, which were mostly too light."}, "notes": ["A carrier's mass is the harmonic mean over directions.", "The distance to the next band is the least at one k-point, among the states within 0.1 eV of the edge.", "Spin–orbit coupling on its heavy atoms can change the masses markedly.", "Coordinates of k are in the reciprocal axes of the conventional cell.", "The remaining notes are on the crystal's structure and ground state.", "Rough estimates, from structures that learned potentials relaxed, put some other structures of this formula higher, and DFT didn't calculate them.", "Nearly all the compounds of Po from which the hull is built are copies of like elements' compounds, so a missing competing phase is likelier than usual."], "caution": "The crystal's structure or ground state is in some doubt; see the notes after the results.", "values": {"electron_mass_mₑ": 0.92, "electron_masses_by_direction_mₑ": {"in the ab plane": 0.65, "along c": 6.2}, "electron_density_of_states_mass_mₑ": 3.1, "effective_density_of_conduction_states_at_300_K_per_cm3": 1.4e+20, "conduction_bottom_at": "near k = (0.56, 0, 0.03)", "distance_to_the_next_conduction_band_eV": 0.42, "hole_mass_mₑ": 2.9, "hole_masses_by_direction_mₑ": {"in the ab plane": 3.6, "along c": 2.1}, "hole_density_of_states_mass_mₑ": 2.7, "effective_density_of_valence_states_at_300_K_per_cm3": 1.1e+20, "valence_top_at": "zone-boundary point k = (0, 0, 1)", "distance_to_the_next_valence_band_eV": 1.99}, "structure": {"cell": {"a": 7.474, "c": 8.367}, "sites": [["Rb", "4d", 0, 0.5, 0.25], ["Po", "2a", 0, 0, 0], ["Cl", "8h", 0.253, 0.253, 0]], "relaxed_in": "r²SCAN+rVV10", "starting_structure": "a guess, made by putting other elements into another crystal's structure, with its cell estimated from like compounds, by learned potentials and a fit to DFT's volumes"}, "ground_state": {"method": "r²SCAN+rVV10", "program": "dft", "energy_above_hull_meV_per_atom": 49, "magnetic_order": "none"}, "notes_on_the_results": {"notes": ["The remaining notes are on the crystal's structure and ground state.", "One compound that might be among its lowest competing phases, Rb₅Po₆Cl₁₆ (structure by analogy, space group P4/mbm, with 54 atoms in its primitive cell), went uncalculated, so the energy above the hull may be too low.", "Spin–orbit coupling narrows the gap in r²SCAN+rVV10 little, if at all. In our tests on such compounds of Pb, Bi or Po, that gap was typically 20 to 30% narrower than HSE06's, which may itself be too wide."]}, "run_times": {"this_property": ["r²SCAN+rVV10 single point with band energies, 3 runs (7 atoms, 45 k-points): from 5 s (bands at 6 k-points) to 7 s (bands at 30 k-points) on 4 vCPUs (AMD EPYC), summing to 17 s.", "r²SCAN+rVV10 single point with band energies, 4 runs (7 atoms, 45 k-points): from 6 s (bands at 167 k-points) to 14 s (bands at 320 k-points) on 16 vCPUs, summing to 44 s.", "BoltzTraP2, band interpolation and Boltzmann transport (7 atoms, 3 bands, 410 irreducible k-points): 8 s on 4 vCPUs (AMD EPYC).", "Together these used 13 vCPU-minutes."]}}